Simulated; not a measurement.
{"series": "Guests on Al's site in Al8SbAs7 (F-43m)", "what_changes": "the guest", "about": "These values are gathered from the members' own records, and the series may have further members that aren't given here. A pair of members is compared in the methods that have both. The methods disagree on it if two put it in opposite orders, each by more than any stated margin, and it's otherwise too close to tell if one is within that margin. Signs are counted likewise. A percentage is null where the mean size is within the margin. Agreement between methods doesn't show that they're right.", "quantities": [{"quantity": "the donor level, at which it stops being positive, in eV below the conduction-band bottom", "methods_and_checks": ["Each member is one guest atom in a supercell at one k-point, corrected for the cell's size, and usually by a larger cell in r²SCAN, which in narrow gaps has four. With VASP its structures were searched for in PBEsol and relaxed in r²SCAN, with rVV10 where that is named. The hybrids HSE06 and DD-RSH-CAM, in our DFT code, start mainly from those and from each other's, and r²SCAN's levels are set against HSE06's band edges, so the three aren't independent. Spin–orbit coupling is left out. Where an element has several sites, members may be on different ones. A value that isn't settled is left out, and the members' own records have further doubts. On 104 measured levels r²SCAN was 14% of the gap off on average, which passed our mark. It missed on 3d metals on a site and in Ge. On 105 measured levels HSE06 was 13% of the gap off on average, which passed our mark. It missed on 3d metals on a site, on interstitials and in Ge. On 98 measured levels DD-RSH-CAM was 16% of the gap off on average, which passed our mark. It missed on 3d metals on a site, on interstitials, in Ge, on single acceptors, on interstitial hydrogen and on 3d metals. The tests of the method as it's run here weren't blind: the calculation, and our rules for which values count, were refined after results on those cases had been seen, though nothing was fitted to them. In earlier blind tests against measurement, all three passed our mark on hydrogen and missed it on single donors, and r²SCAN passed it on 3d metals and missed it on single acceptors. A level in the gap is never negative, so the tally of signs says nothing here."], "members": [{"member": "Li", "note": "None is counted, though there may be one, in r²SCAN and HSE06. It isn't settled in DD-RSH-CAM."}, {"member": "Be", "note": "None was found in each method."}, {"member": "B", "note": "None was found in each method."}, {"member": "C", "r²SCAN": 0.5, "HSE06": 0.42, "DD-RSH-CAM": 0.55}, {"member": "Na", "note": "None is counted, though there may be one, in each method."}, {"member": "Mg", "note": "None is counted, though there may be one, in each method."}, {"member": "Si", "note": "A hydrogen-like model gives it in each method.", "r²SCAN": 0.03, "HSE06": 0.03, "DD-RSH-CAM": 0.03}, {"member": "P", "r²SCAN": 0.59, "HSE06": 0.6, "DD-RSH-CAM": 0.67}, {"member": "K", "note": "A spread carrier makes it less sure in DD-RSH-CAM. None was found in HSE06. None is counted, though there may be one, in r²SCAN.", "DD-RSH-CAM": 1.74}, {"member": "Ca", "note": "None was found in each method."}, {"member": "Sc", "note": "None was found in each method."}, {"member": "Ti", "r²SCAN": 0.96, "HSE06": 1.37, "DD-RSH-CAM": 1.69}, {"member": "V", "note": "None was found in HSE06 and DD-RSH-CAM.", "r²SCAN": 1.52}, {"member": "Cr", "note": "It isn't settled in DD-RSH-CAM.", "r²SCAN": 1.21, "HSE06": 1.49}, {"member": "Mn", "note": "None is counted, though there may be one, in each method."}, {"member": "Fe", "note": "None is counted, though there may be one, in each method."}, {"member": "Co", "note": "None is counted, though there may be one, in each method."}, {"member": "Ni", "note": "None was found in HSE06 and DD-RSH-CAM.", "r²SCAN": 1.52}, {"member": "Cu", "note": "None is counted, though there may be one, in r²SCAN. It isn't settled in HSE06 and DD-RSH-CAM."}, {"member": "Zn", "note": "None is counted, though there may be one, in each method."}, {"member": "Ga", "note": "None was found in each method."}, {"member": "Ge", "note": "It isn't settled in r²SCAN.", "HSE06": 0.09, "DD-RSH-CAM": 0.13}, {"member": "Sr", "note": "None is counted, though there may be one, in each method."}, {"member": "Zr", "note": "It rests on a trapped carrier's orbital in r²SCAN.", "r²SCAN": 0.51, "HSE06": 0.56, "DD-RSH-CAM": 0.62}, {"member": "Nb", "r²SCAN": 1.17, "HSE06": 1.3, "DD-RSH-CAM": 1.44}, {"member": "Mo", "r²SCAN": 0.53, "HSE06": 0.71, "DD-RSH-CAM": 0.84}, {"member": "Ru", "r²SCAN": 0.76, "HSE06": 0.92, "DD-RSH-CAM": 1.04}, {"member": "Rh", "r²SCAN": 1.01, "HSE06": 1.21, "DD-RSH-CAM": 1.28}, {"member": "Pd", "r²SCAN": 1.29, "HSE06": 1.46, "DD-RSH-CAM": 1.52}, {"member": "Ag", "note": "None was found in HSE06 and DD-RSH-CAM. None is counted, though there may be one, in r²SCAN."}, {"member": "Cd", "note": "None is counted, though there may be one, in each method."}, {"member": "In", "note": "None was found in each method."}, {"member": "Sn", "note": "It isn't settled in r²SCAN.", "HSE06": 0.05, "DD-RSH-CAM": 0.1}, {"member": "Ba", "note": "None is counted, though there may be one, in r²SCAN and HSE06.", "DD-RSH-CAM": 1.52}, {"member": "La", "note": "None was found in r²SCAN and HSE06. None is counted, though there may be one, in DD-RSH-CAM."}, {"member": "Gd", "note": "None was found in each method. Its 4f electrons are held in the core."}, {"member": "Er", "note": "None was found in each method. Its 4f electrons are held in the core."}, {"member": "Hf", "note": "It rests on a trapped carrier's orbital in r²SCAN.", "r²SCAN": 0.29, "HSE06": 0.26, "DD-RSH-CAM": 0.33}, {"member": "Ta", "r²SCAN": 0.89, "HSE06": 0.95, "DD-RSH-CAM": 1.08}, {"member": "W", "r²SCAN": 0.35, "HSE06": 0.5, "DD-RSH-CAM": 0.6}, {"member": "Re", "r²SCAN": 0.9, "HSE06": 1.01, "DD-RSH-CAM": 1.09}, {"member": "Ir", "r²SCAN": 0.88, "HSE06": 1.05, "DD-RSH-CAM": 1.11}, {"member": "Au", "note": "None is counted, though there may be one, in r²SCAN. It isn't settled in DD-RSH-CAM.", "HSE06": 1.45}, {"member": "Pb", "r²SCAN": 0.51, "HSE06": 0.46, "DD-RSH-CAM": 0.48}, {"member": "Bi", "r²SCAN": 0.93, "HSE06": 0.94, "DD-RSH-CAM": 0.97}], "agreement": {"margin": 0.05, "all methods": {"on_each_member's_sign": {"agree": 18, "disagree": 0, "too_close_to_tell": 2}, "on_each_pair's_order": {"agree": 160, "disagree": 6, "too_close_to_tell": 22}}, "DD-RSH-CAM against HSE06": {"on_each_member's_sign": {"agree": 17, "disagree": 0, "too_close_to_tell": 2}, "on_each_pair's_order": {"agree": 156, "disagree": 1, "too_close_to_tell": 14}, "mean_difference": 0.0884, "mean_absolute_difference_as_percent_of_the_mean_size": 12.1, "mean_absolute_difference_in_changes_between_members_as_percent_of_their_mean_size": 13.0}, "r²SCAN against HSE06": {"on_each_member's_sign": {"agree": 17, "disagree": 0, "too_close_to_tell": 1}, "on_each_pair's_order": {"agree": 130, "disagree": 3, "too_close_to_tell": 20}, "mean_difference": -0.107, "mean_absolute_difference_as_percent_of_the_mean_size": 14.8, "mean_absolute_difference_in_changes_between_members_as_percent_of_their_mean_size": 28.1}}}, {"quantity": "the acceptor level, at which it turns negative, in eV above the valence-band top", "methods_and_checks": ["Each member is one guest atom in a supercell at one k-point, corrected for the cell's size, and usually by a larger cell in r²SCAN, which in narrow gaps has four. With VASP its structures were searched for in PBEsol and relaxed in r²SCAN, with rVV10 where that is named. The hybrids HSE06 and DD-RSH-CAM, in our DFT code, start mainly from those and from each other's, and r²SCAN's levels are set against HSE06's band edges, so the three aren't independent. Spin–orbit coupling is left out. Where an element has several sites, members may be on different ones. A value that isn't settled is left out, and the members' own records have further doubts. On 104 measured levels r²SCAN was 14% of the gap off on average, which passed our mark. It missed on 3d metals on a site and in Ge. On 105 measured levels HSE06 was 13% of the gap off on average, which passed our mark. It missed on 3d metals on a site, on interstitials and in Ge. On 98 measured levels DD-RSH-CAM was 16% of the gap off on average, which passed our mark. It missed on 3d metals on a site, on interstitials, in Ge, on single acceptors, on interstitial hydrogen and on 3d metals. The tests of the method as it's run here weren't blind: the calculation, and our rules for which values count, were refined after results on those cases had been seen, though nothing was fitted to them. In earlier blind tests against measurement, all three passed our mark on hydrogen and missed it on single donors, and r²SCAN passed it on 3d metals and missed it on single acceptors. A level in the gap is never negative, so the tally of signs says nothing here."], "members": [{"member": "Li", "note": "None is counted, though there may be one, in r²SCAN. It isn't settled in HSE06 and DD-RSH-CAM."}, {"member": "Be", "note": "A hydrogen-like model gives it in r²SCAN. A spread carrier makes it less sure in HSE06 and DD-RSH-CAM.", "r²SCAN": 0.08, "HSE06": 0.24, "DD-RSH-CAM": 0.34}, {"member": "B", "note": "None was found in each method."}, {"member": "C", "r²SCAN": 1.57, "HSE06": 1.62, "DD-RSH-CAM": 1.63}, {"member": "Mg", "note": "It rests on a trapped carrier's orbital in r²SCAN. A spread carrier makes it less sure in HSE06 and DD-RSH-CAM.", "r²SCAN": 0.46, "HSE06": 0.39, "DD-RSH-CAM": 0.48}, {"member": "Si", "note": "None was found in each method."}, {"member": "P", "note": "None was found in each method."}, {"member": "K", "note": "A spread carrier makes it less sure in HSE06 and DD-RSH-CAM. It isn't settled in r²SCAN.", "HSE06": 0.57, "DD-RSH-CAM": 0.66}, {"member": "Ca", "note": "A hydrogen-like model gives it in r²SCAN. A spread carrier makes it less sure in HSE06 and DD-RSH-CAM.", "r²SCAN": 0.08, "HSE06": 0.11, "DD-RSH-CAM": 0.21}, {"member": "Sc", "note": "None was found in each method."}, {"member": "Ti", "r²SCAN": 1.47, "HSE06": 1.37, "DD-RSH-CAM": 1.31}, {"member": "V", "note": "None was found in r²SCAN.", "HSE06": 1.48, "DD-RSH-CAM": 1.35}, {"member": "Cr", "r²SCAN": 1.17, "HSE06": 0.93, "DD-RSH-CAM": 0.81}, {"member": "Mn", "r²SCAN": 0.84, "HSE06": 0.61, "DD-RSH-CAM": 0.62}, {"member": "Fe", "r²SCAN": 1.16, "HSE06": 0.78, "DD-RSH-CAM": 0.76}, {"member": "Co", "note": "A spread carrier makes it less sure in DD-RSH-CAM.", "r²SCAN": 0.76, "HSE06": 0.49, "DD-RSH-CAM": 0.49}, {"member": "Ni", "note": "A spread carrier makes it less sure in DD-RSH-CAM.", "r²SCAN": 0.76, "HSE06": 0.49, "DD-RSH-CAM": 0.47}, {"member": "Zn", "note": "It rests on a trapped carrier's orbital in r²SCAN. A spread carrier makes it less sure in HSE06 and DD-RSH-CAM.", "r²SCAN": 0.44, "HSE06": 0.41, "DD-RSH-CAM": 0.5}, {"member": "Ga", "note": "None was found in each method."}, {"member": "Ge", "note": "None is counted, though there may be one, in each method."}, {"member": "Sr", "note": "It rests on a trapped carrier's orbital in r²SCAN. A spread carrier makes it less sure in HSE06 and DD-RSH-CAM.", "r²SCAN": 0.48, "HSE06": 0.36, "DD-RSH-CAM": 0.47}, {"member": "Zr", "note": "None is counted, though there may be one, in each method."}, {"member": "Nb", "note": "None was found in each method."}, {"member": "Mo", "note": "None was found in r²SCAN.", "HSE06": 1.59, "DD-RSH-CAM": 1.61}, {"member": "Ru", "r²SCAN": 1.43, "HSE06": 1.28, "DD-RSH-CAM": 1.24}, {"member": "Rh", "r²SCAN": 1.24, "HSE06": 1.13, "DD-RSH-CAM": 1.13}, {"member": "Pd", "r²SCAN": 1.04, "HSE06": 0.91, "DD-RSH-CAM": 0.96}, {"member": "Ag", "note": "A spread carrier makes it less sure in HSE06 and DD-RSH-CAM. It isn't settled in r²SCAN.", "HSE06": 0.37, "DD-RSH-CAM": 0.45}, {"member": "Cd", "note": "It rests on a trapped carrier's orbital in r²SCAN.", "r²SCAN": 0.58, "HSE06": 0.74, "DD-RSH-CAM": 0.83}, {"member": "In", "note": "None was found in each method."}, {"member": "Sn", "note": "None is counted, though there may be one, in each method."}, {"member": "Ba", "r²SCAN": 0.82, "HSE06": 0.69, "DD-RSH-CAM": 0.8}, {"member": "La", "note": "None was found in r²SCAN and HSE06. None is counted, though there may be one, in DD-RSH-CAM."}, {"member": "Gd", "note": "None was found in each method. Its 4f electrons are held in the core."}, {"member": "Er", "note": "None was found in each method. Its 4f electrons are held in the core."}, {"member": "Hf", "note": "None is counted, though there may be one, in each method."}, {"member": "Ta", "note": "None was found in each method."}, {"member": "W", "note": "None was found in r²SCAN.", "HSE06": 1.66, "DD-RSH-CAM": 1.72}, {"member": "Re", "note": "None was found in r²SCAN and HSE06.", "DD-RSH-CAM": 1.76}, {"member": "Ir", "r²SCAN": 1.35, "HSE06": 1.28, "DD-RSH-CAM": 1.32}, {"member": "Au", "r²SCAN": 0.69, "HSE06": 0.57, "DD-RSH-CAM": 0.64}, {"member": "Pb", "r²SCAN": 1.65, "HSE06": 1.63, "DD-RSH-CAM": 1.71}, {"member": "Bi", "note": "None was found in each method."}], "agreement": {"margin": 0.05, "all methods": {"on_each_member's_sign": {"agree": 25, "disagree": 0}, "on_each_pair's_order": {"agree": 256, "disagree": 10, "too_close_to_tell": 34}}, "HSE06 against DD-RSH-CAM": {"on_each_member's_sign": {"agree": 25, "disagree": 0}, "on_each_pair's_order": {"agree": 266, "disagree": 0, "too_close_to_tell": 34}, "mean_difference": -0.0324, "mean_absolute_difference_as_percent_of_the_mean_size": 7.1, "mean_absolute_difference_in_changes_between_members_as_percent_of_their_mean_size": 14.4}, "r²SCAN against DD-RSH-CAM": {"on_each_member's_sign": {"agree": 20, "disagree": 0}, "on_each_pair's_order": {"agree": 160, "disagree": 10, "too_close_to_tell": 20}, "mean_difference": 0.0675, "mean_absolute_difference_as_percent_of_the_mean_size": 18.1, "mean_absolute_difference_in_changes_between_members_as_percent_of_their_mean_size": 43.8}}}, {"quantity": "formation energy from the elements at 0 K, with the Fermi level in mid-gap, in eV", "methods_and_checks": ["The guest comes from its element at 0 K, and any atom that it replaces returns to its own, so no compound limits their chemical potentials. The Fermi level is in the middle of HSE06's gap, and each method has its own lowest charge there. The elements have r²SCAN's structures and magnetic orders in each method, but for weak moments and moves worth under 0.05 eV, and any change that r²SCAN found in a larger supercell is added in each. Unless it's noted otherwise, the r²SCAN and rev-vdW-DF2 values are VASP's, shifted by our DFT code's difference from it on single points in r²SCAN. The HSE06 value comes from the same code and supercells as its levels, with no dispersion forces. The rev-vdW-DF2 value comes from single points in VASP on r²SCAN's structures and spins, at each charge within 0.5 eV of the lowest in r²SCAN. HSE06's and rev-vdW-DF2's formation energies haven't been checked against measurements."], "members": [{"member": "Li", "r²SCAN": 1.33, "HSE06": 1.39, "rev-vdW-DF2": 1.21}, {"member": "Be", "r²SCAN": 0.89, "HSE06": 0.85, "rev-vdW-DF2": 0.68}, {"member": "B", "r²SCAN": 1.94, "HSE06": 1.93, "rev-vdW-DF2": 1.63}, {"member": "C", "r²SCAN": 4.8, "HSE06": 4.86, "rev-vdW-DF2": 4.23}, {"member": "Na", "note": "The charge in mid-gap is −1 in r²SCAN, −2 in HSE06.", "r²SCAN": 2.26, "HSE06": 2.42}, {"member": "Mg", "r²SCAN": 0.53, "HSE06": 0.6, "rev-vdW-DF2": 0.57}, {"member": "Si", "r²SCAN": 1.08, "HSE06": 1.1, "rev-vdW-DF2": 0.97}, {"member": "P", "r²SCAN": 2.52, "HSE06": 2.59, "rev-vdW-DF2": 2.23}, {"member": "K", "r²SCAN": 3.09, "HSE06": 3.38}, {"member": "Ca", "r²SCAN": 0.15, "HSE06": 0.31, "rev-vdW-DF2": 0.35}, {"member": "Sc", "note": "HSE06's value rests on elemental Sc, and a hybrid is poorly suited to a metal with partly filled d bands.", "r²SCAN": -0.64, "HSE06": -0.61, "rev-vdW-DF2": -0.34}, {"member": "Ti", "note": "The charge in mid-gap is 0 in r²SCAN, 0 in HSE06, +1 in rev-vdW-DF2. HSE06's value rests on elemental Ti, and a hybrid is poorly suited to a metal with partly filled d bands.", "r²SCAN": 0.71, "HSE06": 0.51, "rev-vdW-DF2": 1.0}, {"member": "V", "note": "HSE06's value rests on elemental V, and a hybrid is poorly suited to a metal with partly filled d bands.", "r²SCAN": 1.15, "HSE06": 0.64, "rev-vdW-DF2": 1.7}, {"member": "Cr", "note": "HSE06's value rests on elemental Cr, and a hybrid is poorly suited to a magnetic metal.", "r²SCAN": 1.72, "HSE06": 1.68, "rev-vdW-DF2": 2.04}, {"member": "Mn", "note": "The charge in mid-gap is 0 in r²SCAN, −1 in HSE06, 0 in rev-vdW-DF2. HSE06's value rests on elemental Mn, and a hybrid is poorly suited to a magnetic metal.", "r²SCAN": 1.02, "HSE06": 0.47, "rev-vdW-DF2": 1.52}, {"member": "Fe", "note": "The charge in mid-gap is 0 in r²SCAN, −1 in HSE06, 0 in rev-vdW-DF2. HSE06's value rests on elemental Fe, and a hybrid is poorly suited to a magnetic metal.", "r²SCAN": 1.88, "HSE06": 1.49, "rev-vdW-DF2": 2.13}, {"member": "Co", "note": "The charge in mid-gap is −1 in r²SCAN, −1 in HSE06, 0 in rev-vdW-DF2. HSE06's value rests on elemental Co, and a hybrid is poorly suited to a magnetic metal.", "r²SCAN": 1.93, "HSE06": 1.14, "rev-vdW-DF2": 2.06}, {"member": "Ni", "note": "The charge in mid-gap is −1 in r²SCAN, −1 in HSE06, 0 in rev-vdW-DF2. HSE06's value rests on elemental Ni, and a hybrid is poorly suited to a magnetic metal.", "r²SCAN": 2.0, "HSE06": 1.5, "rev-vdW-DF2": 1.87}, {"member": "Zn", "r²SCAN": 0.89, "HSE06": 0.86, "rev-vdW-DF2": 0.86}, {"member": "Ga", "r²SCAN": 0.29, "HSE06": 0.28, "rev-vdW-DF2": 0.32}, {"member": "Ge", "r²SCAN": 1.19, "HSE06": 1.19, "rev-vdW-DF2": 1.05}, {"member": "Sr", "r²SCAN": 0.76, "HSE06": 0.88, "rev-vdW-DF2": 0.97}, {"member": "Zr", "note": "HSE06's value rests on elemental Zr, and a hybrid is poorly suited to a metal with partly filled d bands.", "r²SCAN": 0.53, "HSE06": 0.7, "rev-vdW-DF2": 0.84}, {"member": "Nb", "note": "HSE06's value rests on elemental Nb, and a hybrid is poorly suited to a metal with partly filled d bands.", "r²SCAN": 2.0, "HSE06": 1.99, "rev-vdW-DF2": 2.52}, {"member": "Mo", "note": "HSE06's value rests on elemental Mo, and a hybrid is poorly suited to a metal with partly filled d bands.", "r²SCAN": 2.83, "HSE06": 2.99, "rev-vdW-DF2": 3.18}, {"member": "Ru", "note": "The charge in mid-gap is +1 in r²SCAN, 0 in HSE06, +1 in rev-vdW-DF2. HSE06's value rests on elemental Ru, and a hybrid is poorly suited to a metal with partly filled d bands.", "r²SCAN": 2.61, "HSE06": 2.42, "rev-vdW-DF2": 2.63}, {"member": "Rh", "note": "HSE06's value rests on elemental Rh, and a hybrid is poorly suited to a metal with partly filled d bands.", "r²SCAN": 2.12, "HSE06": 1.81, "rev-vdW-DF2": 2.0}, {"member": "Pd", "note": "HSE06's value rests on elemental Pd, and a hybrid is poorly suited to a metal with partly filled d bands.", "r²SCAN": 2.12, "HSE06": 1.97, "rev-vdW-DF2": 1.92}, {"member": "Ag", "r²SCAN": 2.65, "HSE06": 2.66}, {"member": "Cd", "r²SCAN": 1.4, "HSE06": 1.41, "rev-vdW-DF2": 1.45}, {"member": "In", "r²SCAN": 0.44, "HSE06": 0.51, "rev-vdW-DF2": 0.68}, {"member": "Sn", "r²SCAN": 1.19, "HSE06": 1.21, "rev-vdW-DF2": 1.17}, {"member": "Ba", "note": "The charge in mid-gap is −1 in r²SCAN, −1 in HSE06, 0 in rev-vdW-DF2.", "r²SCAN": 1.42, "HSE06": 1.52, "rev-vdW-DF2": 1.44}, {"member": "La", "note": "HSE06's value rests on elemental La, and a hybrid is poorly suited to a metal with partly filled d bands.", "r²SCAN": -0.18, "HSE06": -0.13, "rev-vdW-DF2": 0.15}, {"member": "Gd", "note": "The 4f electrons of Gd are held in the core, in the metal too, which may move all these values alike by some tenths of an eV. Its 4f electrons are held in the core.", "r²SCAN": -0.49, "HSE06": -0.42, "rev-vdW-DF2": -0.05}, {"member": "Er", "note": "The 4f electrons of Er are held in the core, in the metal too, which may move all these values alike by some tenths of an eV. Its 4f electrons are held in the core.", "r²SCAN": -0.58, "HSE06": -0.5, "rev-vdW-DF2": -0.15}, {"member": "Hf", "note": "HSE06's value rests on elemental Hf, and a hybrid is poorly suited to a metal with partly filled d bands.", "r²SCAN": 0.66, "HSE06": 0.8, "rev-vdW-DF2": 0.94}, {"member": "Ta", "note": "The charge in mid-gap is 0 in r²SCAN, 0 in HSE06, +1 in rev-vdW-DF2. HSE06's value rests on elemental Ta, and a hybrid is poorly suited to a metal with partly filled d bands.", "r²SCAN": 2.66, "HSE06": 2.7, "rev-vdW-DF2": 2.99}, {"member": "W", "note": "HSE06's value rests on elemental W, and a hybrid is poorly suited to a metal with partly filled d bands.", "r²SCAN": 3.69, "HSE06": 3.91, "rev-vdW-DF2": 3.9}, {"member": "Re", "note": "HSE06's value rests on elemental Re, and a hybrid is poorly suited to a metal with partly filled d bands.", "r²SCAN": 3.88, "HSE06": 3.86, "rev-vdW-DF2": 3.94}, {"member": "Ir", "note": "HSE06's value rests on elemental Ir, and a hybrid is poorly suited to a metal with partly filled d bands.", "r²SCAN": 2.69, "HSE06": 2.54, "rev-vdW-DF2": 2.59}, {"member": "Au", "r²SCAN": 2.42, "HSE06": 2.4, "rev-vdW-DF2": 2.3}, {"member": "Pb", "r²SCAN": 1.76, "HSE06": 1.87, "rev-vdW-DF2": 1.88}, {"member": "Bi", "r²SCAN": 2.43, "HSE06": 2.5, "rev-vdW-DF2": 2.3}], "agreement": {"margin": 0.1, "all methods": {"on_each_member's_sign": {"agree": 42, "disagree": 1, "too_close_to_tell": 1}, "on_each_pair's_order": {"agree": 818, "disagree": 55, "too_close_to_tell": 73}}, "HSE06 against r²SCAN": {"on_each_member's_sign": {"agree": 44, "disagree": 0}, "on_each_pair's_order": {"agree": 851, "disagree": 22, "too_close_to_tell": 73}, "mean_difference": -0.0355, "mean_absolute_difference_as_percent_of_the_mean_size": 8.5, "mean_absolute_difference_in_changes_between_members_as_percent_of_their_mean_size": 16.3}, "rev-vdW-DF2 against r²SCAN": {"on_each_member's_sign": {"agree": 39, "disagree": 1, "too_close_to_tell": 1}, "on_each_pair's_order": {"agree": 736, "disagree": 25, "too_close_to_tell": 59}, "mean_difference": 0.0959, "mean_absolute_difference_as_percent_of_the_mean_size": 13.9, "mean_absolute_difference_in_changes_between_members_as_percent_of_their_mean_size": 21.7}}}, {"quantity": "its charge with the Fermi level in mid-gap", "methods_and_checks": ["Each member is one guest atom in a supercell at one k-point, corrected for the cell's size, and usually by a larger cell in r²SCAN, which in narrow gaps has four. With VASP its structures were searched for in PBEsol and relaxed in r²SCAN, with rVV10 where that is named. The hybrids HSE06 and DD-RSH-CAM, in our DFT code, start mainly from those and from each other's, and r²SCAN's levels are set against HSE06's band edges, so the three aren't independent. Spin–orbit coupling is left out. Where an element has several sites, members may be on different ones. A value that isn't settled is left out, and the members' own records have further doubts. On 104 measured levels r²SCAN was 14% of the gap off on average, which passed our mark. It missed on 3d metals on a site and in Ge. On 105 measured levels HSE06 was 13% of the gap off on average, which passed our mark. It missed on 3d metals on a site, on interstitials and in Ge. On 98 measured levels DD-RSH-CAM was 16% of the gap off on average, which passed our mark. It missed on 3d metals on a site, on interstitials, in Ge, on single acceptors, on interstitial hydrogen and on 3d metals. The tests of the method as it's run here weren't blind: the calculation, and our rules for which values count, were refined after results on those cases had been seen, though nothing was fitted to them. In earlier blind tests against measurement, all three passed our mark on hydrogen and missed it on single donors, and r²SCAN passed it on 3d metals and missed it on single acceptors. In the tallies, a charge of 0 or two equal charges count as too close to tell."], "members": [{"member": "Li", "r²SCAN": -2.0, "HSE06": -2.0}, {"member": "Be", "r²SCAN": -1.0, "HSE06": -1.0, "DD-RSH-CAM": -1.0}, {"member": "B", "r²SCAN": 0.0, "HSE06": 0.0, "DD-RSH-CAM": 0.0}, {"member": "C", "r²SCAN": 1.0, "HSE06": 1.0, "DD-RSH-CAM": 1.0}, {"member": "Na", "r²SCAN": -1.0, "HSE06": -2.0, "DD-RSH-CAM": -2.0}, {"member": "Mg", "r²SCAN": -1.0, "HSE06": -1.0, "DD-RSH-CAM": -1.0}, {"member": "Si", "r²SCAN": 1.0, "HSE06": 1.0, "DD-RSH-CAM": 1.0}, {"member": "P", "r²SCAN": 1.0, "HSE06": 1.0, "DD-RSH-CAM": 1.0}, {"member": "K", "r²SCAN": -1.0, "HSE06": -1.0, "DD-RSH-CAM": -1.0}, {"member": "Ca", "r²SCAN": -1.0, "HSE06": -1.0, "DD-RSH-CAM": -1.0}, {"member": "Sc", "r²SCAN": 0.0, "HSE06": 0.0, "DD-RSH-CAM": 0.0}, {"member": "Ti", "r²SCAN": 0.0, "HSE06": 0.0, "DD-RSH-CAM": 0.0}, {"member": "V", "r²SCAN": 0.0, "HSE06": 0.0, "DD-RSH-CAM": 0.0}, {"member": "Cr", "r²SCAN": 0.0, "HSE06": 0.0}, {"member": "Mn", "r²SCAN": 0.0, "HSE06": -1.0, "DD-RSH-CAM": -1.0}, {"member": "Fe", "r²SCAN": 0.0, "HSE06": -1.0, "DD-RSH-CAM": -1.0}, {"member": "Co", "r²SCAN": -1.0, "HSE06": -1.0, "DD-RSH-CAM": -1.0}, {"member": "Ni", "r²SCAN": -1.0, "HSE06": -1.0, "DD-RSH-CAM": -1.0}, {"member": "Zn", "r²SCAN": -1.0, "HSE06": -1.0, "DD-RSH-CAM": -1.0}, {"member": "Ga", "r²SCAN": 0.0, "HSE06": 0.0, "DD-RSH-CAM": 0.0}, {"member": "Ge", "r²SCAN": 1.0, "HSE06": 1.0, "DD-RSH-CAM": 1.0}, {"member": "Sr", "r²SCAN": -1.0, "HSE06": -1.0, "DD-RSH-CAM": -1.0}, {"member": "Zr", "r²SCAN": 1.0, "HSE06": 1.0, "DD-RSH-CAM": 1.0}, {"member": "Nb", "r²SCAN": 0.0, "HSE06": 0.0, "DD-RSH-CAM": 0.0}, {"member": "Mo", "r²SCAN": 1.0, "HSE06": 1.0, "DD-RSH-CAM": 1.0}, {"member": "Ru", "r²SCAN": 1.0, "HSE06": 0.0, "DD-RSH-CAM": 0.0}, {"member": "Rh", "r²SCAN": 0.0, "HSE06": 0.0, "DD-RSH-CAM": 0.0}, {"member": "Pd", "r²SCAN": 0.0, "HSE06": 0.0, "DD-RSH-CAM": 0.0}, {"member": "Ag", "r²SCAN": -1.0, "HSE06": -1.0, "DD-RSH-CAM": -1.0}, {"member": "Cd", "r²SCAN": -1.0, "HSE06": -1.0, "DD-RSH-CAM": -1.0}, {"member": "In", "r²SCAN": 0.0, "HSE06": 0.0, "DD-RSH-CAM": 0.0}, {"member": "Sn", "r²SCAN": 1.0, "HSE06": 1.0, "DD-RSH-CAM": 1.0}, {"member": "Ba", "r²SCAN": -1.0, "HSE06": -1.0, "DD-RSH-CAM": -1.0}, {"member": "La", "r²SCAN": 0.0, "HSE06": 0.0, "DD-RSH-CAM": 0.0}, {"member": "Gd", "note": "Its 4f electrons are held in the core.", "r²SCAN": 0.0, "HSE06": 0.0, "DD-RSH-CAM": 0.0}, {"member": "Er", "note": "Its 4f electrons are held in the core.", "r²SCAN": 0.0, "HSE06": 0.0, "DD-RSH-CAM": 0.0}, {"member": "Hf", "r²SCAN": 1.0, "HSE06": 1.0, "DD-RSH-CAM": 1.0}, {"member": "Ta", "r²SCAN": 0.0, "HSE06": 0.0, "DD-RSH-CAM": 0.0}, {"member": "W", "r²SCAN": 1.0, "HSE06": 1.0, "DD-RSH-CAM": 1.0}, {"member": "Re", "r²SCAN": 0.0, "HSE06": 0.0, "DD-RSH-CAM": 0.0}, {"member": "Ir", "r²SCAN": 0.0, "HSE06": 0.0, "DD-RSH-CAM": 0.0}, {"member": "Au", "r²SCAN": -1.0, "HSE06": -1.0}, {"member": "Pb", "r²SCAN": 1.0, "HSE06": 1.0, "DD-RSH-CAM": 1.0}, {"member": "Bi", "r²SCAN": 0.0, "HSE06": 0.0, "DD-RSH-CAM": 0.0}], "agreement": {"all methods": {"on_each_member's_sign": {"agree": 24, "disagree": 0, "too_close_to_tell": 20}, "on_each_pair's_order": {"agree": 600, "disagree": 0, "too_close_to_tell": 346}}, "HSE06 against r²SCAN": {"on_each_member's_sign": {"agree": 24, "disagree": 0, "too_close_to_tell": 20}, "on_each_pair's_order": {"agree": 600, "disagree": 0, "too_close_to_tell": 346}, "mean_difference": -0.0909, "mean_absolute_difference_as_percent_of_the_mean_size": 15.4, "mean_absolute_difference_in_changes_between_members_as_percent_of_their_mean_size": 19.4}, "DD-RSH-CAM against r²SCAN": {"on_each_member's_sign": {"agree": 22, "disagree": 0, "too_close_to_tell": 19}, "on_each_pair's_order": {"agree": 508, "disagree": 0, "too_close_to_tell": 312}, "mean_difference": -0.0976, "mean_absolute_difference_as_percent_of_the_mean_size": 17.4, "mean_absolute_difference_in_changes_between_members_as_percent_of_their_mean_size": 21.8}}}, {"quantity": "the distance from the guest to its nearest atom at that charge, in Å", "methods_and_checks": ["It is VASP's, in the first supercell, after a search in PBEsol, and wasn't checked against measurement. Each functional relaxes from the last one's structure, and stops once it's predicted to gain under 8 meV more (16 in r²SCAN, after its first step), so distances may be a few hundredths of an Å off its own minimum, or still the last one's."], "members": [{"member": "Li", "r²SCAN": 2.48}, {"member": "Be", "r²SCAN": 2.3}, {"member": "B", "r²SCAN": 2.17}, {"member": "C", "r²SCAN": 2.1}, {"member": "Na", "r²SCAN": 2.69}, {"member": "Mg", "r²SCAN": 2.54}, {"member": "Si", "r²SCAN": 2.4}, {"member": "P", "r²SCAN": 2.42}, {"member": "K", "r²SCAN": 2.82}, {"member": "Ca", "r²SCAN": 2.76}, {"member": "Sc", "r²SCAN": 2.62}, {"member": "Ti", "r²SCAN": 2.54}, {"member": "V", "r²SCAN": 2.47}, {"member": "Cr", "r²SCAN": 2.46}, {"member": "Mn", "r²SCAN": 2.46}, {"member": "Fe", "r²SCAN": 2.43}, {"member": "Co", "r²SCAN": 2.39}, {"member": "Ni", "r²SCAN": 2.36}, {"member": "Zn", "r²SCAN": 2.43}, {"member": "Ga", "r²SCAN": 2.46}, {"member": "Ge", "r²SCAN": 2.47}, {"member": "Sr", "r²SCAN": 2.85}, {"member": "Zr", "r²SCAN": 2.62}, {"member": "Nb", "r²SCAN": 2.58}, {"member": "Mo", "r²SCAN": 2.49}, {"member": "Ru", "r²SCAN": 2.4}, {"member": "Rh", "r²SCAN": 2.39}, {"member": "Pd", "r²SCAN": 2.45}, {"member": "Ag", "r²SCAN": 2.56}, {"member": "Cd", "r²SCAN": 2.57}, {"member": "In", "r²SCAN": 2.63}, {"member": "Sn", "r²SCAN": 2.62}, {"member": "Ba", "r²SCAN": 2.99}, {"member": "La", "r²SCAN": 2.81}, {"member": "Gd", "note": "Its 4f electrons are held in the core.", "r²SCAN": 2.74}, {"member": "Er", "note": "Its 4f electrons are held in the core.", "r²SCAN": 2.7}, {"member": "Hf", "r²SCAN": 2.58}, {"member": "Ta", "r²SCAN": 2.56}, {"member": "W", "r²SCAN": 2.48}, {"member": "Re", "r²SCAN": 2.42}, {"member": "Ir", "r²SCAN": 2.4}, {"member": "Au", "r²SCAN": 2.52}, {"member": "Pb", "r²SCAN": 2.7}, {"member": "Bi", "r²SCAN": 2.8}]}]}